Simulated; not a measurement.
{"subject": "Segregation of H to the Σ7 (321)[-111] symmetric tilt boundary of Mo (bcc)", "series": ["Guests at the Σ7 (321)[-111] symmetric tilt boundary of Mo (bcc), in which the guest changes", "H at the grain boundaries of Mo (bcc), in which the boundary changes", "H at the Σ7 (321)[-111] symmetric tilt boundary of bcc metals, in which the host changes"], "method": "Plane-wave PAW r²SCAN, at a cutoff of 510 eV, with no spin–orbit coupling, zero-point energy or entropy. The periodic cell has 150 sites and one guest for every 0.93 nm² of the boundary, 9.3 Å from its images. Its size is fixed, and its second boundary, whose atoms are held, is 12.9 Å away. The learned potential PET-MAD proposed forms at the boundary from 66 starts. r²SCAN relaxed 7 of those forms, mostly the likeliest to be lowest. The perfect crystal, in a cell of 128 sites, was searched likewise. The starts had the guest both on sites and in holes, and an atom that it replaces goes to the perfect crystal. A guest beside a vacancy wasn't tried, and a large one may lie lower there. Relaxations ran to 0.015 eV/Å, looser than the program's default, on 4 k-points with a Gaussian smearing of 0.25 eV. Each energy is a single point on 26 k-points, at a smearing of 0.15 eV, with a search for lower electronic states, extrapolated to no smearing. In those the program solves a few k-points and interpolates to the rest, which isn't its default, and the search's trials take a coarser mesh. The other cells' meshes are about as dense. The other methods are such single points on r²SCAN's lowest structures, scaled to their own volume of Mo: PBEsol (480 eV, lengths × 0.9932) and RPBE (480 eV, lengths × 1.008). Neighbours are an element's atoms up to 1.25 times as far as its nearest. A segregation energy is a form's energy less that of the guest's lowest form in the perfect crystal, so a negative one means that the boundary binds it. Whether the guest would dissolve or precipitate isn't tested.", "known_errors": "In our tests on 14 cases in metals, twice the area moved the lowest segregation energy by 0.04 eV on average (6% of the mean size, and at most 0.20 eV), and the change in the work of separation by 0.05 eV on average (5% of the mean size, and at most 0.39 eV). Harder searches on other potentials found a form over 0.05 eV lower, in the bulk or at the boundary, in none of 40 random cases, and on the faces in 1 of 40.", "lab_check": "This sort missed its lab check, of segregation energies in metals. Differences between guests' enthalpies in one metal were off by 0.43 eV, or 139% of their measured size. The median of three of our higher-energy boundaries stood for a polycrystal. Ours is the lowest site's energy at 0 K, while a measurement is made hot, and averages over many sites.", "clean_boundary": {"method": "r²SCAN", "crystal": "bcc", "sigma": 7, "disorientation_deg": 38.21, "energy_J_m2": 1.988, "excess_volume_A": 0.24, "work_of_separation_J_m2": 4.53, "roomiest_hole_radius_A": 2.08, "roomiest_hole_radius_in_the_bulk_A": 1.76, "repeat_in_coincidence_cells": 1, "found_by": "A search of 2,444 trials on interatomic potentials, ranked by the learned PET-MAD, varied the grains' slide, the boundary's number of atoms and its repeat, at the crystal's composition. r²SCAN relaxed the lowest candidates, and this is the lowest of those that ended soundly, or the simplest that ties with it."}, "in_the_perfect_crystal": [{"form": "interstitial", "r²SCAN": {"nearest_site_of_the_clean_cell_A": 1.76, "guest_to_neighbours_A": {"Mo": [1.83, 1.83, 1.83, 1.83]}, "guest_Voronoi_volume_A3": 8.8, "largest_move_of_the_host_A": 0.07, "guest_Bader_charge_e": -0.56}}], "at_the_boundary": [{"form": "interstitial, 0.4 Å from the plane", "such_places_per_nm2": 5.38, "r²SCAN": {"nearest_site_of_the_clean_cell_A": 1.86, "guest_to_neighbours_A": {"Mo": [1.93, 1.95, 2.02, 2.07]}, "guest_Voronoi_volume_A3": 11.2, "largest_move_of_the_host_A": 0.1, "guest_Bader_charge_e": -0.5, "segregation_energy_eV": -0.81}}, {"form": "interstitial, 0.9 Å from the plane", "such_places_per_nm2": 5.38, "r²SCAN": {"nearest_site_of_the_clean_cell_A": 1.93, "guest_to_neighbours_A": {"Mo": [1.92, 1.99, 2.01, 2.03]}, "guest_Voronoi_volume_A3": 11.2, "largest_move_of_the_host_A": 0.09, "guest_Bader_charge_e": -0.5, "segregation_energy_eV": -0.8}}, {"form": "interstitial, 0.8 Å from the plane", "such_places_per_nm2": 5.38, "r²SCAN": {"nearest_site_of_the_clean_cell_A": 1.94, "guest_to_neighbours_A": {"Mo": [2.0, 2.01, 2.04, 2.07, 2.22]}, "guest_Voronoi_volume_A3": 10.9, "largest_move_of_the_host_A": 0.06, "guest_Bader_charge_e": -0.47, "segregation_energy_eV": -0.74}}, {"form": "interstitial, 0.4 Å from the plane", "such_places_per_nm2": 5.38, "r²SCAN": {"nearest_site_of_the_clean_cell_A": 1.99, "guest_to_neighbours_A": {"Mo": [2.03, 2.05, 2.09, 2.18, 2.19]}, "guest_Voronoi_volume_A3": 11.1, "largest_move_of_the_host_A": 0.04, "guest_Bader_charge_e": -0.46, "segregation_energy_eV": -0.74}}, {"form": "interstitial, 0.7 Å from the plane", "such_places_per_nm2": 5.38, "r²SCAN": {"nearest_site_of_the_clean_cell_A": 1.81, "guest_to_neighbours_A": {"Mo": [1.91, 1.92, 1.95, 1.95]}, "guest_Voronoi_volume_A3": 11.2, "largest_move_of_the_host_A": 0.12, "guest_Bader_charge_e": -0.54, "segregation_energy_eV": -0.73}}, {"form": "interstitial, 0.6 Å from the plane", "such_places_per_nm2": 5.38, "r²SCAN": {"nearest_site_of_the_clean_cell_A": 1.89, "guest_to_neighbours_A": {"Mo": [1.95, 2.0, 2.03, 2.04, 2.09, 2.36]}, "guest_Voronoi_volume_A3": 9.0, "largest_move_of_the_host_A": 0.06, "guest_Bader_charge_e": -0.49, "segregation_energy_eV": -0.66}}], "lowest_form": {"segregation_energy_eV": {"r²SCAN": -0.81, "PBEsol": -0.82, "RPBE": -0.76}, "agreement": "The methods agree on the sign. In r²SCAN, PBEsol and RPBE the boundary binds the guest. They span 0.06 eV, or 7% of the largest."}, "cohesion": {"method": "The cell is parted at the weakest cut that was found for the clean boundary (others may be as weak) by 13 Å of vacuum, with a dipole correction, and relaxed. The change in the work of separation is the guest's energy on the faces less that in its lowest form at the boundary (Rice and Wang's measure), so a positive one strengthens it and a negative one embrittles it. This is ideal brittle parting, with no plasticity, and it matters only as far as the guest gathers there. r²SCAN relaxed 5 of the potential's forms on the faces.", "lab_check": "This sort passed its lab check, of the sign of a guest's effect on cohesion in metals. Most of those measurements are loose, and the size of the change is unchecked.", "with_the_guest_in_its_lowest_form_on_or_just_under_either_face": {"form": "added, 1.4 Å beyond the outermost plane of a face", "r²SCAN": {"guest_to_neighbours_A": {"Mo": [1.89, 1.9]}, "largest_move_of_the_host_A": 0.08, "guest_Bader_charge_e": -0.5, "change_in_work_function_eV": 0.12, "segregation_energy_eV": -1.48}, "change_in_work_of_separation_eV_per_guest": {"r²SCAN": -0.67, "PBEsol": -0.55, "RPBE": -0.66}, "at_this_coverage": {"r²SCAN": {"J_m2": -0.12, "percent_of_the_clean_work": -2.6}}, "agreement": "The methods agree on the sign. In r²SCAN, PBEsol and RPBE it lowers the work of separation of the boundary. They span 0.12 eV, or 18% of the largest."}, "with_the_guest_left_where_that_cut_finds_it": {"form": "added, 0.6 Å beyond the outermost plane of a face", "r²SCAN": {"guest_to_neighbours_A": {"Mo": [1.91, 1.98, 2.13]}, "largest_move_of_the_host_A": 0.05, "guest_Bader_charge_e": -0.49, "change_in_work_function_eV": 0.02, "segregation_energy_eV": -1.28}, "change_in_work_of_separation_eV_per_guest": {"r²SCAN": -0.47, "PBEsol": -0.41, "RPBE": -0.45}, "at_this_coverage": {"r²SCAN": {"J_m2": -0.08, "percent_of_the_clean_work": -1.8}}, "agreement": "The methods agree on the sign. In r²SCAN, PBEsol and RPBE it lowers the work of this parting, which isn't the easiest. They span 0.06 eV, or 13% of the largest."}}, "structure": {"about": "The lowest form at the boundary, relaxed in r²SCAN, in Å, from the guest outwards. The boundary is normal to z.", "cell": [[7.276, 6.806, 0.0], [-6.367, 6.806, 0.0], [0.0, 0.0, 25.746]], "atoms": "H 0.00 0.00 0.00; Mo -0.40 -1.85 -0.36; Mo -1.34 0.20 1.41; Mo 1.46 0.17 1.38; Mo 0.51 0.13 -2.00; Mo 0.47 2.71 0.93; Mo -0.45 2.55 -1.40; Mo -2.24 0.13 -1.97; Mo 2.36 -1.86 -0.36; Mo -0.42 -2.16 2.45; Mo -3.11 -1.84 -0.34; Mo -2.25 2.70 0.94; Mo 2.28 2.54 -1.40; Mo 3.24 0.13 -1.95; Mo -1.33 -2.25 -2.91; Mo 1.40 -2.26 -2.92; Mo -0.41 2.16 3.30; Mo 2.32 -2.15 2.44; Mo 0.49 -0.23 4.05; Mo -4.03 0.18 1.35; Mo 3.20 2.69 0.93; Mo -3.18 2.54 -1.39; Mo 4.17 0.18 1.35; Mo -1.35 -4.11 0.94; Mo 1.38 -4.10 0.94; Mo 0.46 -4.27 -1.39; Mo -1.33 2.09 -3.79; Mo -3.15 -2.16 2.45; Mo 1.40 2.09 -3.79; Mo 2.32 2.16 3.29; Mo -0.43 -0.32 -4.57; Mo -2.24 -0.23 4.04; Mo -2.27 -4.26 -1.39; Mo -3.14 2.16 3.30; Mo 2.30 -0.32 -4.57; Mo -1.29 4.97 -0.35; Mo 3.22 -0.23 4.04; Mo 1.44 4.96 -0.35; Mo -4.96 0.13 -1.95; Mo -1.32 4.66 2.45; Mo 0.49 4.56 -2.92; Mo 1.40 4.65 2.44; Mo -4.06 -2.25 -2.91; Mo 4.13 -2.25 -2.92; Mo -3.16 -0.32 -4.56; Mo 0.50 -4.65 3.30; Mo -1.31 -2.67 4.94; Mo 1.42 -2.66 4.94; Mo -4.06 2.09 -3.78; Mo 4.13 2.09 -3.78; Mo -0.42 -4.72 -3.78; Mo 0.48 -2.75 -5.43; Mo -2.23 -4.65 3.30; Mo -1.31 1.70 5.78; Mo 1.42 1.70 5.78; Mo 5.96 0.13 -1.95; Mo -4.97 -0.23 4.04; Mo 0.51 4.14 4.94; Mo -2.25 -2.75 -5.43; Mo 0.48 1.61 -6.29; Mo -0.41 -0.72 6.59; Mo -0.38 -6.62 1.34; Mo -0.43 4.06 -5.43; Mo 5.03 -0.32 -4.56; Mo -2.22 4.14 4.94; Mo -2.25 1.61 -6.29; Mo 3.21 -2.75 -5.43; Mo -4.04 -2.66 4.94; Mo 2.32 -0.72 6.59; Mo 2.30 4.06 -5.43; Mo 5.95 -0.23 4.04; Mo 3.21 1.61 -6.29; Mo -4.04 1.70 5.78; Mo -1.35 -0.81 -7.11; Mo 1.38 -0.81 -7.11; Mo 4.15 1.70 5.77; Mo -3.14 -0.72 6.59; Mo -5.89 -0.32 -4.56; Mo -0.40 -5.11 5.78; Mo 0.50 -3.16 7.45; Mo -4.98 1.61 -6.29; Mo -4.08 -0.81 -7.11; Mo 4.11 -0.81 -7.11; Mo -1.34 -5.19 -6.29; Mo -0.41 3.64 7.45; Mo 5.05 -0.72 6.59; Mo -2.23 -3.16 7.45; Mo 0.50 1.21 8.32; Mo -0.44 -3.25 -7.94; Mo 2.32 3.64 7.45; Mo -2.22 1.21 8.32; Mo 3.23 -3.16 7.45; Mo -1.35 3.56 -7.94; Mo 1.38 3.56 -7.94; Mo -5.87 -0.72 6.59; Mo 2.29 -3.25 -7.94; Mo -0.42 1.12 -8.84; Mo 3.23 1.21 8.32; Mo -3.17 -3.25 -7.94; Mo 2.31 1.12 -8.84; Mo -1.32 -1.20 9.10; Mo 1.41 -1.20 9.10; Mo 0.47 6.00 -7.11; Mo -3.15 1.12 -8.84; Mo 0.48 -1.27 -9.58; Mo -4.95 1.22 8.32; Mo -2.25 -1.27 -9.58; Mo -4.05 -1.20 9.10; Mo 4.14 -1.20 9.10; Mo -1.31 -5.59 8.32; Mo 3.21 -1.27 -9.58; Mo 5.04 1.12 -8.84; Mo 0.49 -5.69 -8.84; Mo -1.33 3.14 9.96; Mo 1.40 3.14 9.96; Mo -0.42 -3.67 9.96; Mo 0.50 5.61 9.10; Mo 2.31 -3.66 9.96; Mo -4.98 -1.27 -9.58; Mo 0.48 3.04 -10.43; Mo -0.42 0.77 10.93; Mo -3.15 -3.67 9.96; Mo -0.43 5.54 -9.58; Mo -2.25 3.04 -10.43; Mo -1.34 -3.76 -10.43; Mo 1.39 -3.76 -10.43; Mo 2.30 0.77 10.93; Mo 3.21 3.04 -10.43; Mo -3.15 0.77 10.93; Mo 0.53 -1.65 11.49; Mo 1.35 0.71 -11.53; Mo -1.38 0.71 -11.53; Mo -2.20 -1.65 11.49; Mo 3.26 -1.65 11.49; Mo 5.03 0.77 10.93; Mo -0.40 -1.80 -11.94; Mo 4.08 0.71 -11.53; Mo -4.11 0.71 -11.53; Mo 2.33 -1.80 -11.94; Mo -5.88 0.77 10.93; Mo -3.13 -1.80 -11.94; Mo -0.38 5.16 11.49; Mo -4.93 -1.65 11.49; Mo 0.45 2.74 12.52; Mo -1.31 5.00 -11.94; Mo -2.27 2.74 12.52; Mo 1.42 5.00 -11.94; Mo -0.47 -6.09 -11.53; Mo 3.18 2.74 12.52; Mo 1.36 -4.07 12.52; Mo -1.36 -4.07 12.52"}, "run_times": ["relaxations with the learned potential PET-MAD, which propose the guest's sites, 3 runs (128 to 150 atoms): 63 to 319 s each on 16 vCPUs (AMD EPYC).", "r²SCAN relaxation, 3 runs (128 to 129 atoms): 151 to 227 s each on 8 vCPUs (AMD EPYC).", "r²SCAN single point, with a search for lower electronic states, in the DFT code, 6 runs (128 to 151 atoms): 35 to 74 s each on one H200.", "PBEsol stresses of the perfect crystal, for its lattice, in the DFT code (1 atoms): 5 s on 16 vCPUs (AMD EPYC).", "PBEsol single point, with a search for lower electronic states, in the DFT code, 6 runs (129 to 151 atoms): 24 to 43 s each on one H200.", "PBEsol single point, with a search for lower electronic states, in the DFT code (128 atoms): 269 s on 16 vCPUs (AMD EPYC).", "RPBE stresses of the perfect crystal, for its lattice, in the DFT code (1 atoms): 4 s on 16 vCPUs (AMD EPYC).", "RPBE single point, with a search for lower electronic states, in the DFT code, 6 runs (129 to 151 atoms): 21 to 42 s each on one H200.", "RPBE single point, with a search for lower electronic states, in the DFT code (128 atoms): 164 s on 16 vCPUs (AMD EPYC).", "r²SCAN relaxation, 9 runs (150 to 151 atoms): 306 to 471 s each on 16 vCPUs (AMD EPYC, Intel Xeon).", "r²SCAN single point, with a search for lower electronic states, in the DFT code, 6 runs (151 atoms): 1,380 to 1,972 s each on 16 vCPUs (AMD EPYC, Intel Xeon).", "r²SCAN relaxation, 7 runs (150 to 151 atoms): 16 to 32 s each on one H200.", "r²SCAN single point, with a search for lower electronic states, in the DFT code, in which at least one calculation stopped for want of memory (150 atoms): 3,074 s on 16 vCPUs (AMD EPYC)."]}